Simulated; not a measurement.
{"formula": "YZr4Co5", "space_group": "P4/mmm", "property": "plasma frequency and Fermi velocity", "method": {"name": "r²SCAN", "program": "The DFT code and BoltzTraP2 26.3.1", "known_error": "In our tests on 28 metals, its plasma frequencies missed the measured ones by 13% in the median and were mostly too high, most of all in the magnets Fe and FeSn, at 1.7 and 2.6 times the measured."}, "notes": ["BoltzTraP2 interpolated the bands from 304 irreducible k-points. The sums over the Fermi surface are at 300 K, without spin–orbit coupling. The plasma frequency is Drude's, unscreened. All electrons are taken to have one mean free path λ, which isn't calculated. Correlations that make electrons heavier are left out.", "These are the figures of the magnetic order that is given, and can change much with that order.", "The remaining notes are on the crystal's structure and ground state.", "r²SCAN can give a metal moments that are too large, or that the real one lacks, and can choose the wrong order."], "structure": {"cell": {"a": 3.238, "c": 16.284}, "sites": [["Y", "1a", 0, 0, 0], ["Zr", "2g", 0, 0, 0.2048], ["Zr", "2g", 0, 0, 0.402], ["Co", "1d", 0.5, 0.5, 0.5], ["Co", "2h", 0.5, 0.5, 0.1165], ["Co", "2h", 0.5, 0.5, 0.3053]], "relaxed_in": "r²SCAN", "starting_structure": "a guess, made by putting other elements into a known structure and scaling its cell"}, "values": {"plasma_frequency_eV": 3.83, "rms_fermi_velocity_1e5_m_per_s": 4.65, "resistivity_times_mean_free_path_1e-16_ohm_m2": 16.7, "lowest_plasma_frequency_eV": 3.25, "highest_plasma_frequency_eV": 4.09, "resistivity_times_mean_free_path_along_best_axis_1e-16_ohm_m2": 14.7, "resistivity_times_mean_free_path_along_worst_axis_1e-16_ohm_m2": 23.1, "spin_polarisation_of_current_percent": 56}, "ground_state": {"method": "r²SCAN", "program": "dft", "energy_above_hull_meV_per_atom": 0, "magnetic_order": "ferromagnetic"}, "notes_on_the_results": {"notes": ["The plasma frequency is 4.09 eV in the ab plane and 3.25 along c, with a root mean square of 3.83.", "The resistivity times λ is 14.7 × 10⁻¹⁶ Ω m² in the ab plane and 23.1 along c, with a harmonic mean of 16.7.", "The mean plasma frequency is 3.38 eV for the majority spin and 1.80 eV for the minority spin, which add in squares. In these sums the two spins have 0.35 and 0.09 states per eV and atom, with root-mean-square velocities of 4.62 and 4.77 × 10⁵ m/s. With one relaxation time, the current's spin polarisation is 56%, in favour of the majority spin."]}, "run_times": {"this_property": ["r²SCAN single point with band energies, 5 runs (10 atoms, 484 k-points, spin-polarised): from 15 s (bands at 56 k-points) to 44 s (bands at 320 k-points) on 16 vCPUs (AMD EPYC), summing to 2.3 min.", "BoltzTraP2, band interpolation and Boltzmann transport, 3 runs (10 atoms, 15 bands): from 7 s (56 irreducible k-points) to 10 s (128 irreducible k-points) on 4 vCPUs (AMD EPYC), summing to 24 s.", "Together these used 39 vCPU-minutes."]}}